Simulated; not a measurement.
{"formula": "MgGe2O5", "space_group": "C2/c", "property": "infrared spectrum", "method": {"name": "r²SCAN, from the harmonic vibrations at Γ and the Born charges", "program": "dft", "known_error": "In our tests of r²SCAN on 200 measured infrared and Raman lines of 41 crystals, half of the frequencies were within 1.6% and nine in ten within 7%, soft ones worst, but no intensity was compared with a measurement."}, "notes": ["By symmetry, the optical modes are 9Ag + 12Bg, seen in Raman spectra alone; and 11Au + 13Bu, seen in infrared spectra alone.", "Only a few kinds of bond are examined in naming a mode's motion, so it may also stretch others.", "The lines are at their harmonic, transverse frequencies, and a negative one is imaginary. Stability away from Γ wasn't calculated. Intensities are areas, averaged over directions and for a mole of the formula as it's written. A relative one has the largest as 100, and is null where symmetry forbids the line. Brackets give the direction of the field that is absorbed. Only the main shares of the kinetic energy are given.", "The remaining notes are on the crystal's structure and ground state.", "The gap in r²SCAN is typically 20 to 30% too narrow, by our tests."], "caution": "Some of these results are doubtful; see the notes after them.", "values": {"infrared_active_lines": 24, "strongest_line_cm-1": null, "as_calculated_for_the_unstable_structure": {"strongest_line_cm-1": 687, "its_intensity_km_per_mol": 650, "total_intensity_km_per_mol": 5541, "highest_polar_longitudinal_frequency_cm-1": 909, "lines": [{"frequency_cm-1": -156, "symmetry": "Bg", "relative_intensity": null, "raman_active": true, "kinetic_energy": "O 75%, Mg 19%"}, {"frequency_cm-1": -38, "symmetry": "Bu (⊥ b)", "relative_intensity": 50, "raman_active": false, "kinetic_energy": "Mg 80%"}, {"frequency_cm-1": 81, "symmetry": "Bg", "relative_intensity": null, "raman_active": true, "kinetic_energy": "Mg 75%, O 24%"}, {"frequency_cm-1": 114, "symmetry": "Au (∥ b)", "relative_intensity": 19, "raman_active": false, "kinetic_energy": "O 59%, Mg 22%, Ge 18%"}, {"frequency_cm-1": 117, "symmetry": "Bu (⊥ b)", "relative_intensity": 4, "raman_active": false, "kinetic_energy": "O 69%, Ge 27%"}, {"frequency_cm-1": 120, "symmetry": "Ag", "relative_intensity": null, "raman_active": true, "kinetic_energy": "O 61%, Ge 35%"}, {"frequency_cm-1": 175, "symmetry": "Bg", "relative_intensity": null, "raman_active": true, "kinetic_energy": "Ge 55%, O 43%"}, {"frequency_cm-1": 204, "symmetry": "Bu (⊥ b)", "relative_intensity": 17, "raman_active": false, "kinetic_energy": "Ge 51%, Mg 38%"}, {"frequency_cm-1": 208, "symmetry": "Bg", "relative_intensity": null, "raman_active": true, "kinetic_energy": "Ge 60%, O 26%"}, {"frequency_cm-1": 223, "symmetry": "Bu (⊥ b)", "relative_intensity": 0, "raman_active": false, "kinetic_energy": "Ge 59%, O 35%"}, {"frequency_cm-1": 224, "symmetry": "Ag", "relative_intensity": null, "raman_active": true, "kinetic_energy": "Mg 56%, O 40%"}, {"frequency_cm-1": 241, "symmetry": "Au (∥ b)", "relative_intensity": 50, "raman_active": false, "kinetic_energy": "Ge 54%, O 39%"}, {"frequency_cm-1": 262, "symmetry": "Au (∥ b)", "relative_intensity": 2, "raman_active": false, "kinetic_energy": "O 46%, Ge 36%, Mg 18%"}, {"frequency_cm-1": 265, "symmetry": "Bu (⊥ b)", "relative_intensity": 36, "raman_active": false, "kinetic_energy": "Ge 58%, O 33%"}, {"frequency_cm-1": 271, "symmetry": "Ag", "relative_intensity": null, "raman_active": true, "kinetic_energy": "O 56%, Ge 29%"}, {"frequency_cm-1": 279, "symmetry": "Bg", "relative_intensity": null, "raman_active": true, "kinetic_energy": "Mg 77%"}, {"frequency_cm-1": 284, "symmetry": "Bu (⊥ b)", "relative_intensity": 50, "raman_active": false, "kinetic_energy": "O 63%, Ge 22%, Mg 15%"}, {"frequency_cm-1": 317, "symmetry": "Au (∥ b)", "relative_intensity": 8, "raman_active": false, "kinetic_energy": "Ge 70%, O 29%"}, {"frequency_cm-1": 325, "symmetry": "Bg", "relative_intensity": null, "raman_active": true, "kinetic_energy": "O 98%"}, {"frequency_cm-1": 336, "symmetry": "Bu (⊥ b)", "relative_intensity": 48, "raman_active": false, "kinetic_energy": "Ge 51%, O 26%, Mg 24%"}, {"frequency_cm-1": 346, "symmetry": "Au (∥ b)", "relative_intensity": 3, "raman_active": false, "kinetic_energy": "Ge 47%, Mg 31%, O 21%"}, {"frequency_cm-1": 351, "symmetry": "Bg", "relative_intensity": null, "raman_active": true, "kinetic_energy": "O 79%, Ge 15%"}, {"frequency_cm-1": 353, "symmetry": "Ag", "relative_intensity": null, "raman_active": true, "kinetic_energy": "O 85%"}, {"frequency_cm-1": 360, "symmetry": "Bu (⊥ b)", "relative_intensity": 62, "raman_active": false, "kinetic_energy": "O 77%, Ge 23%"}, {"frequency_cm-1": 412, "symmetry": "Au (∥ b)", "relative_intensity": 21, "raman_active": false, "kinetic_energy": "O 66%, Ge 34%"}, {"frequency_cm-1": 433, "symmetry": "Bu (⊥ b)", "relative_intensity": 36, "raman_active": false, "kinetic_energy": "O 66%, Ge 30%", "motion": "stretches Ge–O"}, {"frequency_cm-1": 448, "symmetry": "Au (∥ b)", "relative_intensity": 80, "raman_active": false, "kinetic_energy": "O 74%, Ge 25%", "motion": "stretches Ge–O"}, {"frequency_cm-1": 451, "symmetry": "Ag", "relative_intensity": null, "raman_active": true, "kinetic_energy": "O 87%"}, {"frequency_cm-1": 472, "symmetry": "Bg", "relative_intensity": null, "raman_active": true, "kinetic_energy": "O 82%, Ge 15%"}, {"frequency_cm-1": 481, "symmetry": "Ag", "relative_intensity": null, "raman_active": true, "kinetic_energy": "O 91%"}, {"frequency_cm-1": 485, "symmetry": "Au (∥ b)", "relative_intensity": 0, "raman_active": false, "kinetic_energy": "O 57%, Ge 36%"}, {"frequency_cm-1": 508, "symmetry": "Bu (⊥ b)", "relative_intensity": 39, "raman_active": false, "kinetic_energy": "O 71%, Ge 27%", "motion": "stretches Ge–O"}, {"frequency_cm-1": 526, "symmetry": "Bg", "relative_intensity": null, "raman_active": true, "kinetic_energy": "O 93%"}, {"frequency_cm-1": 564, "symmetry": "Ag", "relative_intensity": null, "raman_active": true, "kinetic_energy": "O 94%"}, {"frequency_cm-1": 582, "symmetry": "Au (∥ b)", "relative_intensity": 27, "raman_active": false, "kinetic_energy": "O 92%"}, {"frequency_cm-1": 650, "symmetry": "Bg", "relative_intensity": null, "raman_active": true, "kinetic_energy": "O 95%", "motion": "stretches Ge–O"}, {"frequency_cm-1": 687, "symmetry": "Bu (⊥ b)", "relative_intensity": 100, "raman_active": false, "kinetic_energy": "O 93%", "motion": "stretches Ge–O"}, {"frequency_cm-1": 755, "symmetry": "Bg", "relative_intensity": null, "raman_active": true, "kinetic_energy": "O 87%", "motion": "stretches Ge–O"}, {"frequency_cm-1": 760, "symmetry": "Bu (⊥ b)", "relative_intensity": 71, "raman_active": false, "kinetic_energy": "O 87%", "motion": "stretches Ge–O"}, {"frequency_cm-1": 783, "symmetry": "Ag", "relative_intensity": null, "raman_active": true, "kinetic_energy": "O 87%", "motion": "stretches Ge–O"}, {"frequency_cm-1": 784, "symmetry": "Au (∥ b)", "relative_intensity": 82, "raman_active": false, "kinetic_energy": "O 87%", "motion": "stretches Ge–O"}, {"frequency_cm-1": 850, "symmetry": "Bu (⊥ b)", "relative_intensity": 43, "raman_active": false, "kinetic_energy": "O 90%", "motion": "stretches Ge–O"}, {"frequency_cm-1": 876, "symmetry": "Au (∥ b)", "relative_intensity": 3, "raman_active": false, "kinetic_energy": "O 97%", "motion": "stretches Ge–O"}, {"frequency_cm-1": 877, "symmetry": "Ag", "relative_intensity": null, "raman_active": true, "kinetic_energy": "O 99%", "motion": "stretches Ge–O"}, {"frequency_cm-1": 895, "symmetry": "Bg", "relative_intensity": null, "raman_active": true, "kinetic_energy": "O 90%", "motion": "stretches Ge–O"}]}}, "structure": {"cell": {"a": 6.306, "b": 8.529, "c": 6.874, "beta": 113.87}, "sites": [["Mg", "4e", 0, 0.3217, 0.25], ["Ge", "4a", 0, 0, 0], ["Ge", "4e", 0, 0.6817, 0.25], ["O", "4e", 0, 0.0837, 0.25], ["O", "8f", 0.1262, 0.2007, 0.6181], ["O", "8f", 0.1867, 0.4492, 0.9331]], "relaxed_in": "r²SCAN", "starting_structure": "a guess, made by putting other elements into another crystal's structure, and relaxing or resizing it with learned potentials"}, "ground_state": {"method": "r²SCAN", "program": "dft", "energy_above_hull_meV_per_atom": 90, "magnetic_order": "none"}, "notes_on_the_results": {"notes": ["The second strongest line, at 784 cm⁻¹, is 82% as strong as the strongest, so a small error could make them change places. No line or strength counts as a value, since the structure is unstable.", "The Born charges, as means over directions and each element's atoms, are 2.34 for Mg, 3.71 for Ge and −1.95 for O. A line's dipole needn't follow from the mean Born charges, since their principal values run from 3.02 to 4.42 for Ge and from −2.79 to −1.44 for O.", "An imaginary frequency means that in r²SCAN the crystal would distort along that vibration. Moving the atoms along the vibration at 156i cm⁻¹ would lower the space group to P-1.", "The remaining notes are on the crystal's structure and ground state.", "Another structure of this formula, one built by analogy in space group P-1, lies 56 meV per atom below the crystal."]}, "run_times": {"this_property": ["r²SCAN DFPT Γ-point phonons, permittivity and Born charges with their ground state (16 atoms, 63 k-points, further k-points of its own for the field's response): 38 s on 16 vCPUs (AMD EPYC)."]}}